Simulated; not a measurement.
{"material": "amorphous Si₈₈Y₁₂ oxynitride with 14% N", "family": "silicate, aluminate and oxynitride glasses", "design": {"Al": 0, "Mg": 0, "Sr": 0, "La": 0, "Y": 12, "Sc": 0, "Ta": 0, "Ti": 0, "nitrogen": 14}, "nominal_atomic_percent": {"Si": 31.28, "Y": 4.27, "O": 55.43, "N": 9.02}, "method": "One small cell of this glass, which a learned potential quenched from the melt. r²SCAN in the DFT code relaxed the atoms without spin, in a cell whose volume the potential had set, and HSE06 was run on the result. A gap lies between a cell's highest filled and lowest empty levels at Γ, so tail and defect states count. The formation energy is from the elements' crystals and O₂ and N₂ molecules, with no correction. The quench is many orders of magnitude faster than any real melt's, and the glass has no hydrogen or pores, so a deposited film may be denser or lighter. This composition may crystallise, unmix or lose nitrogen when it is really melted.", "check_against_measurements": "None of these values has been checked against measurements.", "atoms_in_the_cell": {"N": 7, "O": 44, "Si": 25, "Y": 3}, "shows_crystalline_order": false, "formation_energy_ev_per_atom": -2.673, "r2scan_gap_ev": 3.728, "hse06_gap_ev": 4.693, "relaxation": {"converged": true, "steps": 7, "energy_change_ev": -0.117, "largest_force_left_ev_per_angstrom": 0.032}, "structure_from_the_learned_potential": {"cubic_cell_side_angstrom": 10.357, "positions_angstrom": {"N": [[3.252, 9.91, 9.748], [7.696, 2.371, 3.068], [8.931, 4.662, 3.717], [3.086, 9.302, 3.987], [7.455, 6.863, 7.524], [8.282, 2.843, 5.917], [9.571, 0.855, 4.518]], "O": [[4.792, 0.556, 2.672], [1.75, 1.0, 1.043], [9.988, 0.565, 6.82], [8.328, 9.328, 8.494], [2.172, 6.887, 3.097], [8.888, 8.564, 5.998], [6.813, 8.82, 1.343], [8.164, 6.247, 1.829], [4.27, 7.974, 1.807], [6.313, 6.625, 3.901], [2.361, 5.375, 10.022], [5.262, 6.012, 6.223], [6.685, 9.51, 6.296], [6.605, 4.223, 7.658], [6.333, 4.133, 4.714], [3.983, 5.296, 4.109], [2.742, 7.203, 5.594], [8.469, 3.659, 0.88], [6.246, 1.597, 7.291], [2.185, 5.068, 7.491], [2.542, 9.484, 6.867], [2.6, 1.652, 3.551], [8.794, 5.163, 9.164], [8.4, 2.631, 8.645], [0.733, 8.909, 5.124], [0.104, 2.277, 2.566], [6.083, 4.318, 1.728], [0.569, 3.066, 6.348], [1.776, 8.841, 1.479], [4.583, 0.706, 5.378], [3.011, 7.533, 8.452], [2.165, 3.478, 1.534], [8.828, 0.312, 1.779], [0.553, 9.752, 9.575], [1.454, 5.068, 4.955], [9.937, 5.543, 6.769], [8.777, 8.554, 3.195], [0.372, 3.525, 9.834], [9.179, 8.408, 0.502], [4.831, 9.732, 7.81], [10.006, 7.423, 8.561], [4.737, 5.718, 8.693], [0.209, 5.202, 1.41], [6.358, 1.805, 0.652]], "Si": [[2.866, 8.278, 2.555], [1.828, 9.94, 0.255], [9.128, 1.387, 2.949], [1.693, 2.07, 2.236], [9.118, 3.662, 9.668], [0.967, 4.663, 6.447], [7.344, 2.807, 7.363], [3.798, 0.518, 3.907], [9.628, 8.792, 9.381], [9.083, 4.954, 2.043], [6.01, 5.729, 7.617], [3.062, 5.921, 8.631], [5.533, 0.27, 6.642], [3.358, 9.14, 8.266], [7.707, 8.594, 7.171], [2.317, 8.765, 5.428], [6.899, 2.949, 1.608], [9.061, 6.232, 7.994], [5.469, 5.495, 4.713], [9.763, 1.958, 5.929], [7.821, 3.527, 4.352], [8.38, 9.083, 1.74], [2.587, 6.08, 4.424], [1.327, 4.423, 0.509], [9.859, 9.861, 5.535]], "Y": [[8.505, 6.848, 4.282], [6.01, 6.562, 1.691], [5.236, 10.281, 0.755]]}}, "structure_relaxed_by_dft": {"cubic_cell_side_angstrom": 10.357, "positions_angstrom": {"N": [[3.256, 9.895, 9.759], [7.687, 2.35, 3.073], [8.915, 4.651, 3.724], [3.088, 9.297, 3.984], [7.451, 6.866, 7.52], [8.284, 2.815, 5.932], [9.605, 0.866, 4.511]], "O": [[4.774, 0.583, 2.662], [1.755, 0.995, 1.038], [10.002, 0.558, 6.82], [8.317, 9.319, 8.509], [2.18, 6.881, 3.092], [8.886, 8.574, 5.991], [6.831, 8.815, 1.335], [8.203, 6.283, 1.88], [4.277, 7.985, 1.799], [6.311, 6.596, 3.901], [2.366, 5.379, 10.027], [5.261, 6.016, 6.201], [6.695, 9.536, 6.304], [6.613, 4.232, 7.635], [6.33, 4.101, 4.746], [3.978, 5.289, 4.11], [2.729, 7.197, 5.599], [8.468, 3.697, 0.902], [6.229, 1.596, 7.305], [2.171, 5.073, 7.489], [2.539, 9.498, 6.86], [2.577, 1.635, 3.545], [8.76, 5.182, 9.182], [8.379, 2.649, 8.666], [0.741, 8.912, 5.129], [0.095, 2.278, 2.53], [6.103, 4.345, 1.776], [0.576, 3.057, 6.339], [1.778, 8.852, 1.487], [4.581, 0.704, 5.375], [3.009, 7.532, 8.442], [2.17, 3.472, 1.522], [8.835, 0.302, 1.771], [0.557, 9.742, 9.565], [1.446, 5.062, 4.949], [9.925, 5.508, 6.795], [8.793, 8.576, 3.204], [0.357, 3.55, 9.823], [9.2, 8.391, 0.508], [4.834, 9.703, 7.803], [10.0, 7.423, 8.546], [4.735, 5.71, 8.661], [0.214, 5.202, 1.419], [6.378, 1.833, 0.63]], "Si": [[2.874, 8.277, 2.541], [1.827, 9.937, 0.258], [9.129, 1.384, 2.939], [1.687, 2.065, 2.229], [9.1, 3.682, 9.686], [0.962, 4.65, 6.445], [7.335, 2.799, 7.369], [3.788, 0.514, 3.895], [9.632, 8.785, 9.387], [9.087, 4.949, 2.055], [6.005, 5.724, 7.585], [3.051, 5.929, 8.622], [5.514, 0.27, 6.644], [3.341, 9.159, 8.269], [7.714, 8.615, 7.161], [2.328, 8.766, 5.428], [6.884, 2.955, 1.622], [9.057, 6.226, 8.0], [5.47, 5.461, 4.7], [9.776, 1.943, 5.926], [7.82, 3.507, 4.36], [8.394, 9.077, 1.736], [2.589, 6.079, 4.428], [1.327, 4.421, 0.511], [9.873, 9.863, 5.523]], "Y": [[8.495, 6.85, 4.26], [6.021, 6.588, 1.709], [5.256, 10.299, 0.762]]}}, "run_times": ["a learned potential's quench at 7 K/ps in LAMMPS, 4 melts to a run, 4 runs (397 to 402 atoms): 2,911 to 4,230 s each on 4 vCPUs (AMD EPYC, Intel Xeon).", "a learned potential's quench of 6 small cells in LAMMPS (79 atoms): 269 s on 4 vCPUs (AMD EPYC).", "r²SCAN relaxation, 6 runs (79 to 81 atoms): 29 to 46 s each on 16 vCPUs (AMD EPYC, Intel Xeon).", "r²SCAN single point, 6 runs (79 to 81 atoms): 5 to 9 s each on 16 vCPUs (AMD EPYC, Intel Xeon).", "HSE06 single point, 6 runs (79 to 81 atoms): 12 to 59 s each on 16 vCPUs (AMD EPYC, Intel Xeon)."]}